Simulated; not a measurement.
{"material": "Fdd2 Ba₃P₄(010) on I-42d CuInTe₂(103)", "family": "junctions of semiconductors and insulators", "design": {"substrate": "CuInTe2", "film": "Ba3P4", "fit": 1}, "method": "One abrupt interface between two stoichiometric slabs in vacuum, at 0 K, with the film strained to the substrate. Indices are on the axes of each space group's standard setting. Each crystal was relaxed beforehand in r²SCAN+rVV10 in VASP. The learned potential PET-MAD ranked its faces and endings, and with D3 chose the arrangement, and but for magnetic metals and some other magnets set the film's thinning and inner displacements and each slab's far face, which DFT holds as they are. r²SCAN+rVV10 in our DFT code (PAW, 480 eV, dipole correction) relaxed up to 6 Å on each side of the interface, and the same atoms of each slab alone, for up to three pairs of endings. The values are those of the pair with the highest work of separation less the cost of its two cuts, which is the potential's less what the bare slabs gain in DFT. Band edges are those of the unstrained bulk crystals in HSE06, plus any spin–orbit shift from r²SCAN in VASP, lined up by the atoms' potentials in each slab's middle, and followed to the interface along any field there.", "check_against_measurements": {"summary": "The valence offsets were compared with published measurements on 103 pairs, whatever face was measured, and the conduction offsets on 40, many of them derived from measured gaps. They were 0.91 and 0.93 eV off (root mean square). Half of the valence offsets were within 0.38 eV, but 19 missed by over 1 eV, and the worst by 3.9 eV. Sorted afterwards, those with a face that is said to be made neutral by a partly filled plane, or with a warning of a field, did no better than predicting no change, and those with a gap of over 6 eV were about 1.2 eV off. The work and the dipole are unchecked. About a fifth of the library was added after this comparison: most of its magnets, ordered alloys and semimetals, every crystal of over 24 atoms, and those with Pr, Nd or a noble gas.", "properties": {"valence offset": {"bar": "missed, with a mean error in a change of 0.92 eV, against a bar of 0.35 and 1.76 for predicting no change", "least_change_taken_as_resolved": "0.95 eV"}, "conduction offset": {"bar": "missed, with a mean error in a change of 0.70 eV, against a bar of 0.35 and 1.42 for predicting no change", "least_change_taken_as_resolved": "0.95 eV"}}}, "known_limit": "Our DFT code often warns that a k-mesh, which is shifted off Γ, lacks the crystal's symmetry. For 107 bulk crystals with that warning, the HSE06 gaps were within 0.1 eV of VASP's. Its effect on the slabs is untested.", "warnings": ["Nothing tests how far the two crystals would react in time, or whether this interface could be grown. Other faces, endings or oxygen contents can give very different values."], "caution": "Some of these results are doubtful; see the notes after them.", "substrate": {"formula": "CuInTe2", "space_group": "I-42d", "lattice_lengths_A": [6.209, 6.209, 12.407], "face": "(103)", "cells_in_the_ending": 1, "outer_planes_before_relaxing": "Cu, Te at 0.4 Å, Cu at 0.9 Å, Te at 1.4 Å", "on_the_relaxed_bare_face": "each element's outermost atom lies at a depth of 0.0 Å for Te, 0.9 Å for Cu and 2.1 Å for In", "hse06_gap_eV": 0.83, "r2scan_rvv10_gap_without_spin_orbit_coupling_eV": 0.46, "spin_orbit_coupling_included": true, "bare_ionisation_energy_eV": 5.09, "bare_electron_affinity_eV": 4.26}, "film": {"formula": "Ba3P4", "space_group": "Fdd2", "lattice_lengths_A": [14.824, 18.217, 6.184], "face": "(010)", "cells_in_the_ending": 1, "outer_planes_before_relaxing": "BaP, BaP₂ at 1.5 Å, BaP at 2.9 Å", "on_the_relaxed_bare_face": "each element's outermost atom lies at a depth of 0.0 Å for Ba and 0.1 Å for P", "note": "The lattice lengths are the unstrained crystal's, and the bare levels the strained film's.", "hse06_gap_eV": 1.07, "r2scan_rvv10_gap_without_spin_orbit_coupling_eV": 0.64, "spin_orbit_coupling_included": true, "bare_ionisation_energy_eV": 3.49, "bare_electron_affinity_eV": 2.42}, "fit": "3 cells of Ba₃P₄(010) on 2 of CuInTe₂(103), with [10-3] along [3-1-1], in 139.0 Å² and 217 atoms; the film is strained by +4.9% and −3.7% in the plane and −0.4% along its normal", "values": {"valence_offset_eV": -0.27, "conduction_offset_eV": -0.03, "work_of_separation_J_per_m2": 0.88, "shortest_distance_across_A": 2.22, "interface_dipole_eV": -1.87, "alignment": "between types I and II, as the two conduction edges are nearly level"}, "standard_errors": {}, "definitions": {"valence_offset_eV": "The film's valence edge less the substrate's.", "conduction_offset_eV": "The film's conduction edge less the substrate's.", "work_of_separation_J_per_m2": "The energy to part the interface into two relaxed slabs, with the film still strained.", "shortest_distance_across_A": "The shortest distance between an atom of the substrate and one of the film.", "interface_dipole_eV": "How far joining raises the film's levels against the substrate's, from where a common vacuum level puts them."}, "search": ["the learned potential PET-MAD, with D3's dispersion, relaxed 32 placings of 2 pairs of endings, and has a work of separation of 0.94 J/m² for this one", "CuInTe₂ ends, before relaxing and in one cell of its face, in Cu, Te at 0.4 Å, Cu at 0.9 Å, Te at 1.4 Å", "Ba₃P₄ ends, before relaxing and in one cell of its face, in BaP, BaP₂ at 1.5 Å, BaP at 2.9 Å"], "other_endings": ["in the same DFT with CuInTe₂ ending in Te, In at 0.3 Å, Te at 0.7 Å, In at 1.2 Å, which ranks 0.09 J/m² behind: valence offset −0.33 eV, conduction offset −0.09 eV, dipole −2.10 eV and work of separation 0.80 J/m², with a bare ionisation energy of 5.26 eV for CuInTe₂ and P–In nearest across (its joined cell's furthest atom, of Te, moved 1.01 Å; less sure, for next to no gap in the joined cell)"], "bonding": "shortest distance across 2.22 Å (P–Cu, the film's atom first); contacts within 1.17 times their covalent radii and 0.7 Å of both atoms' shortest: P–Cu 2.2 per nm² at 2.22–2.26 Å, P–In 0.7 per nm² at 2.64 Å, Ba–Te 5.0 per nm² at 3.19–3.79 Å, Ba–In 0.7 per nm² at 3.43 Å, Ba–Cu 0.7 per nm² at 3.84 Å", "structure": {"cell_A": [[3.104, 11.19, 0.0], [-12.418, 0.0, 0.0], [0.0, 0.0, 60.48]], "symbols": "Te In Te In Te Cu Te Cu Te In Te In Te Cu Te Cu Te In Te In Te Cu Te Cu Te In Te In Te Cu Te Cu Te In Te In Te Cu Te Cu Te In Te In Te Cu Te Cu Te In Te In Te Cu Te Cu Te In Te In Te Cu Te Cu Te In Te In Te Cu Te Cu Te In Te In Te Cu Te Cu Te In Te In Te Cu Te Cu Te In Te In Te Cu Te Cu Te In Te In Te Cu Te Cu Te In Te In Te Cu Te Cu Ba P P Ba P P Ba Ba P P Ba P P Ba Ba P P Ba P P Ba Ba P P Ba P P Ba Ba P P Ba P P Ba Ba P P Ba P P Ba Ba P P Ba P P Ba Ba P P Ba P P Ba Ba P P Ba P P Ba Ba P P Ba P P Ba Ba P P Ba P P Ba Ba P P Ba P P Ba Ba P P Ba P P Ba Ba P P Ba P P Ba Ba P P Ba P P Ba", "substrate_atoms": 112, "positions_from_the_learned_potential_A": [[-7.89, 6.76, 7.35], [-6.74, 4.66, 8.45], [-1.77, 2.16, 8.15], [-6.63, 0.13, 9.44], [-4.71, 8.89, 9.0], [-3.02, 6.91, 9.51], [-4.45, 4.77, 10.06], [-3.0, 2.63, 10.38], [-4.51, 0.63, 11.13], [-6.19, 9.36, 11.34], [-8.0, 7.27, 11.79], [-6.19, 5.16, 12.24], [-1.55, 2.84, 12.52], [-6.21, 0.85, 13.08], [-4.44, 9.88, 13.51], [-3.1, 7.73, 13.94], [-4.66, 5.76, 14.49], [-3.1, 3.43, 14.8], [-4.87, 1.28, 15.23], [-6.21, 10.32, 15.66], [-7.76, 7.99, 15.97], [-6.21, 6.01, 16.52], [-1.34, 3.86, 16.95], [-6.21, 1.71, 17.38], [-4.66, 10.93, 17.93], [-3.1, 8.6, 18.24], [-4.87, 6.45, 18.67], [-3.1, 4.29, 19.1], [-4.66, 1.97, 19.42], [-6.21, 11.18, 19.96], [-7.55, 9.03, 20.4], [-6.21, 6.88, 20.83], [-1.55, 4.9, 21.37], [-6.21, 2.57, 21.69], [-1.76, 0.42, 22.12], [-3.1, 9.46, 22.55], [-4.66, 7.13, 22.86], [-3.1, 5.16, 23.41], [-4.44, 3.01, 23.84], [-3.1, 0.86, 24.27], [-7.76, 10.07, 24.82], [-6.21, 7.74, 25.13], [-1.76, 5.59, 25.56], [-6.29, 3.4, 25.92], [-1.56, 1.12, 26.28], [-3.09, 10.18, 26.91], [-4.64, 8.21, 27.41], [-3.24, 6.09, 27.6], [-4.82, 4.14, 28.15], [-3.33, 1.78, 28.36], [-8.15, 10.74, 28.9], [-6.17, 8.94, 30.06], [-7.94, 6.55, 30.11], [-6.34, 4.46, 30.27], [-1.79, 2.53, 30.56], [-4.91, 0.58, 31.35], [-1.68, 6.76, 7.35], [-0.53, 4.66, 8.45], [-7.98, 2.16, 8.15], [-0.42, 0.13, 9.44], [1.5, 8.89, 9.0], [-9.23, 6.91, 9.51], [-10.66, 4.77, 10.06], [-9.21, 2.63, 10.38], [-10.72, 0.63, 11.13], [0.01, 9.36, 11.34], [-1.79, 7.27, 11.79], [0.02, 5.16, 12.24], [-7.76, 2.84, 12.52], [-0.0, 0.85, 13.08], [1.76, 9.88, 13.51], [-9.31, 7.73, 13.94], [1.55, 5.76, 14.49], [-9.31, 3.43, 14.8], [-11.08, 1.28, 15.23], [-0.0, 10.32, 15.66], [-1.55, 7.99, 15.97], [-0.0, 6.01, 16.52], [-7.55, 3.86, 16.95], [-0.0, 1.71, 17.38], [1.55, 10.93, 17.93], [-9.31, 8.6, 18.24], [1.34, 6.45, 18.67], [-9.31, 4.29, 19.1], [-10.87, 1.97, 19.42], [-0.0, 11.18, 19.96], [-1.34, 9.03, 20.4], [-0.0, 6.88, 20.83], [-7.76, 4.9, 21.37], [-0.0, 2.57, 21.69], [-7.97, 0.42, 22.12], [-9.31, 9.46, 22.55], [1.55, 7.13, 22.86], [-9.31, 5.16, 23.41], [-10.65, 3.01, 23.84], [-9.31, 0.86, 24.27], [-1.55, 10.07, 24.82], [-0.0, 7.74, 25.13], [-7.97, 5.59, 25.56], [0.01, 3.45, 26.01], [-7.67, 0.98, 26.21], [-9.42, 10.24, 26.76], [1.76, 8.08, 27.34], [-9.06, 6.11, 27.85], [-10.47, 3.89, 28.1], [-9.1, 1.37, 28.58], [-1.58, 10.57, 29.08], [-0.02, 8.22, 29.57], [-1.6, 5.99, 29.55], [-0.05, 3.97, 29.53], [-7.11, 1.92, 30.47], [-11.76, 1.59, 30.39], [-11.61, 2.1, 53.13], [-9.76, 4.83, 53.06], [0.89, 4.93, 51.69], [-7.68, 0.13, 51.51], [-7.81, 10.41, 51.74], [-10.55, 0.99, 50.38], [-8.66, 3.79, 50.21], [0.14, 5.76, 48.62], [-1.72, 2.84, 48.55], [-9.37, 4.83, 47.22], [-11.37, 2.14, 47.14], [2.43, 10.56, 47.11], [-8.22, 10.55, 45.74], [-7.79, 0.25, 45.65], [-8.82, 3.98, 44.09], [0.07, 3.09, 44.01], [-1.71, 3.09, 42.64], [-7.23, 9.6, 42.6], [-8.33, 1.1, 42.51], [2.41, 10.31, 41.2], [-11.23, 2.0, 41.15], [-9.68, 7.59, 39.52], [0.86, 4.71, 39.47], [0.46, 2.97, 38.15], [-8.78, 4.01, 38.07], [-10.5, 1.23, 38.04], [-8.76, 1.21, 36.67], [-7.26, 9.57, 36.55], [-11.59, 2.08, 35.08], [-9.82, 4.83, 34.83], [0.69, 4.92, 33.62], [-7.88, 0.53, 33.55], [-7.83, 10.42, 33.4], [-10.68, 1.09, 32.31], [-9.49, 3.94, 31.63], [-1.26, 9.56, 53.13], [-2.52, 1.1, 53.06], [-4.28, 1.2, 51.69], [-9.75, 7.59, 51.51], [-0.57, 6.68, 51.74], [-0.2, 8.45, 50.38], [-1.41, 0.06, 50.21], [-5.04, 2.03, 48.62], [-3.79, 10.3, 48.55], [-2.13, 1.1, 47.22], [-1.02, 9.6, 47.14], [-2.74, 6.83, 47.11], [-0.97, 6.82, 45.74], [-9.86, 7.71, 45.65], [-1.58, 0.25, 44.09], [-2.0, 10.55, 44.01], [-3.78, 10.55, 42.64], [0.02, 5.87, 42.6], [2.02, 8.56, 42.51], [-2.76, 6.58, 41.2], [-0.88, 9.46, 41.15], [-2.44, 3.86, 39.52], [-4.31, 0.98, 39.47], [-1.61, 10.43, 38.15], [-1.54, 0.28, 38.07], [-0.16, 8.69, 38.04], [1.61, 8.69, 36.65], [-0.03, 5.85, 36.59], [-1.18, 9.54, 34.99], [-2.57, 1.05, 34.66], [-4.5, 1.19, 33.47], [-9.71, 7.62, 33.51], [-0.58, 6.72, 33.44], [-0.07, 8.41, 32.2], [1.73, 10.91, 31.99], [-6.44, 5.83, 53.13], [-4.59, 8.56, 53.06], [-6.35, 8.66, 51.69], [-2.51, 3.86, 51.51], [-5.74, 2.95, 51.74], [-5.37, 4.72, 50.38], [-3.48, 7.52, 50.21], [-7.1, 9.49, 48.62], [-8.97, 6.57, 48.55], [-4.2, 8.56, 47.22], [-6.2, 5.87, 47.14], [-7.92, 3.1, 47.11], [-6.15, 3.09, 45.74], [-2.62, 3.98, 45.65], [-3.65, 7.71, 44.09], [-7.18, 6.82, 44.01], [-8.95, 6.82, 42.64], [-5.16, 2.14, 42.6], [-3.16, 4.83, 42.51], [-7.93, 2.85, 41.2], [-6.06, 5.73, 41.15], [-7.61, 0.13, 39.52], [-6.38, 8.44, 39.47], [-6.78, 6.7, 38.15], [-3.61, 7.74, 38.07], [-5.33, 4.96, 38.04], [-3.55, 4.96, 36.68], [-5.17, 2.09, 36.54], [-6.28, 5.86, 35.01], [-4.58, 8.73, 34.78], [-6.38, 8.7, 33.48], [-2.56, 4.02, 33.56], [-5.67, 3.11, 33.6], [-5.27, 4.72, 32.23], [-3.62, 7.49, 31.83]], "relaxed_positions_A": [[-7.89, 6.76, 7.35], [-6.74, 4.66, 8.45], [-1.77, 2.16, 8.15], [-6.63, 0.13, 9.44], [-4.71, 8.89, 9.0], [-3.02, 6.91, 9.51], [-4.45, 4.77, 10.06], [-3.0, 2.63, 10.38], [-4.51, 0.63, 11.13], [-6.19, 9.36, 11.34], [-8.0, 7.27, 11.79], [-6.19, 5.16, 12.24], [-1.55, 2.84, 12.52], [-6.21, 0.85, 13.08], [-4.44, 9.88, 13.51], [-3.1, 7.73, 13.94], [-4.66, 5.76, 14.49], [-3.1, 3.43, 14.8], [-4.87, 1.28, 15.23], [-6.21, 10.32, 15.66], [-7.76, 7.99, 15.97], [-6.21, 6.01, 16.52], [-1.34, 3.86, 16.95], [-6.21, 1.71, 17.38], [-4.66, 10.93, 17.93], [-3.1, 8.6, 18.24], [-4.87, 6.45, 18.67], [-3.1, 4.29, 19.1], [-4.66, 1.97, 19.42], [-6.21, 11.18, 19.96], [-7.55, 9.03, 20.4], [-6.21, 6.88, 20.83], [-1.55, 4.9, 21.37], [-6.21, 2.57, 21.69], [-1.76, 0.42, 22.12], [-3.1, 9.46, 22.55], [-4.66, 7.13, 22.86], [-3.1, 5.16, 23.41], [-4.44, 3.01, 23.84], [-3.1, 0.86, 24.27], [-7.76, 10.07, 24.82], [-6.21, 7.74, 25.13], [-1.76, 5.59, 25.56], [-6.3, 3.38, 25.91], [-1.55, 1.11, 26.26], [-3.09, 10.16, 26.89], [-4.63, 8.2, 27.41], [-3.2, 6.1, 27.61], [-4.79, 4.14, 28.1], [-3.33, 1.75, 28.34], [-8.15, 10.76, 28.91], [-6.16, 8.97, 30.05], [-7.86, 6.55, 30.04], [-6.26, 4.43, 30.2], [-1.79, 2.5, 30.54], [-4.94, 0.61, 31.3], [-1.68, 6.76, 7.35], [-0.53, 4.66, 8.45], [-7.98, 2.16, 8.15], [-0.42, 0.13, 9.44], [1.5, 8.89, 9.0], [-9.23, 6.91, 9.51], [-10.66, 4.77, 10.06], [-9.21, 2.63, 10.38], [-10.72, 0.63, 11.13], [0.01, 9.36, 11.34], [-1.79, 7.27, 11.79], [0.02, 5.16, 12.24], [-7.76, 2.84, 12.52], [0.0, 0.85, 13.08], [1.76, 9.88, 13.51], [-9.31, 7.73, 13.94], [1.55, 5.76, 14.49], [-9.31, 3.43, 14.8], [-11.08, 1.28, 15.23], [0.0, 10.32, 15.66], [-1.55, 7.99, 15.97], [0.0, 6.01, 16.52], [-7.55, 3.86, 16.95], [0.0, 1.71, 17.38], [1.55, 10.93, 17.93], [-9.31, 8.6, 18.24], [1.34, 6.45, 18.67], [-9.31, 4.29, 19.1], [-10.87, 1.97, 19.42], [0.0, 11.18, 19.96], [-1.34, 9.03, 20.4], [0.0, 6.88, 20.83], [-7.76, 4.9, 21.37], [0.0, 2.57, 21.69], [-7.97, 0.42, 22.12], [-9.31, 9.46, 22.55], [1.55, 7.13, 22.86], [-9.31, 5.16, 23.41], [-10.65, 3.01, 23.84], [-9.31, 0.86, 24.27], [-1.55, 10.07, 24.82], [0.0, 7.74, 25.13], [-7.97, 5.59, 25.56], [0.03, 3.45, 26.03], [-7.69, 0.97, 26.21], [-9.42, 10.23, 26.77], [1.75, 8.09, 27.38], [-9.06, 6.12, 27.83], [-10.47, 3.92, 28.16], [-9.11, 1.4, 28.59], [-1.59, 10.56, 29.06], [-0.04, 8.22, 29.63], [-1.62, 6.0, 29.6], [-0.06, 3.99, 29.55], [-7.11, 1.92, 30.48], [-11.72, 1.68, 30.38], [-11.64, 2.13, 53.16], [-9.79, 4.86, 53.08], [0.87, 4.96, 51.71], [-7.71, 0.16, 51.53], [-7.84, 10.44, 51.76], [-10.57, 1.02, 50.4], [-8.68, 3.81, 50.23], [0.11, 5.79, 48.65], [-1.75, 2.87, 48.57], [-9.4, 4.86, 47.25], [-11.4, 2.17, 47.17], [2.41, 10.59, 47.13], [-8.24, 10.58, 45.76], [-7.81, 0.28, 45.67], [-8.85, 4.01, 44.11], [0.04, 3.12, 44.03], [-1.73, 3.12, 42.66], [-7.25, 9.63, 42.62], [-8.36, 1.13, 42.53], [2.39, 10.34, 41.23], [-11.26, 2.03, 41.18], [-9.71, 7.62, 39.54], [0.83, 4.74, 39.49], [0.43, 3.0, 38.18], [-8.81, 4.04, 38.09], [-10.53, 1.26, 38.06], [-8.78, 1.24, 36.69], [-7.26, 9.6, 36.56], [-11.61, 2.09, 35.1], [-9.88, 4.84, 34.91], [0.69, 4.93, 33.61], [-7.9, 0.49, 33.58], [-7.86, 10.46, 33.42], [-10.69, 1.16, 32.33], [-9.36, 4.0, 31.78], [-1.29, 9.59, 53.16], [-2.54, 1.13, 53.08], [-4.31, 1.23, 51.71], [-9.78, 7.62, 51.53], [-0.59, 6.71, 51.76], [-0.22, 8.48, 50.4], [-1.44, 0.08, 50.23], [-5.06, 2.06, 48.65], [-3.82, 10.33, 48.57], [-2.15, 1.13, 47.25], [-1.05, 9.63, 47.17], [-2.77, 6.86, 47.13], [-1.0, 6.85, 45.76], [-9.88, 7.74, 45.67], [-1.6, 0.28, 44.11], [-2.03, 10.58, 44.03], [-3.8, 10.58, 42.66], [-0.01, 5.9, 42.62], [1.99, 8.59, 42.53], [-2.78, 6.61, 41.23], [-0.91, 9.49, 41.18], [-2.46, 3.89, 39.54], [-4.34, 1.01, 39.49], [-1.63, 10.46, 38.18], [-1.56, 0.31, 38.09], [-0.18, 8.72, 38.06], [1.58, 8.72, 36.68], [-0.08, 5.87, 36.61], [-1.19, 9.57, 35.02], [-2.64, 1.06, 34.6], [-4.55, 1.2, 33.41], [-9.81, 7.67, 33.68], [-0.64, 6.71, 33.47], [-0.09, 8.43, 32.26], [1.77, 10.86, 31.93], [-6.46, 5.86, 53.16], [-4.61, 8.59, 53.08], [-6.38, 8.69, 51.71], [-2.53, 3.89, 51.53], [-5.77, 2.98, 51.76], [-5.4, 4.75, 50.4], [-3.51, 7.54, 50.23], [-7.13, 9.52, 48.65], [-8.99, 6.6, 48.57], [-4.22, 8.59, 47.25], [-6.22, 5.9, 47.17], [-7.94, 3.13, 47.13], [-6.17, 3.12, 45.76], [-2.64, 4.01, 45.67], [-3.67, 7.74, 44.11], [-7.2, 6.85, 44.03], [-8.97, 6.85, 42.66], [-5.18, 2.17, 42.62], [-3.18, 4.86, 42.53], [-7.96, 2.88, 41.23], [-6.08, 5.76, 41.18], [-7.64, 0.16, 39.54], [-6.41, 8.47, 39.49], [-6.81, 6.73, 38.18], [-3.63, 7.77, 38.09], [-5.36, 4.99, 38.06], [-3.57, 4.98, 36.7], [-5.18, 2.11, 36.55], [-6.28, 5.89, 35.06], [-4.61, 8.71, 34.8], [-6.4, 8.71, 33.47], [-2.61, 4.02, 33.49], [-5.73, 3.13, 33.62], [-5.44, 4.77, 32.25], [-3.64, 7.54, 31.89]], "largest_force_eV_per_A": 0.039}, "notes_on_the_results": {"warnings": ["The joined cell has next to no gap in r²SCAN, so the offsets depend on how the states there are filled.", "The joined cell has rearranged, moving an atom of Cu in CuInTe₂ by 2.0 Å, and another search could end elsewhere.", "Alone, the slab of CuInTe₂ has rearranged, moving an atom of Cu by 1.6 Å. Its bare levels are that slab's, and the work is measured against it."]}, "run_times": ["structure search with the learned potential PET-MAD and D3 (217 atoms): 473 s on 16 vCPUs (Intel Xeon).", "r²SCAN+rVV10 potentials and edges of a bulk crystal in our DFT code, 2 runs (8 to 14 atoms): 7 to 18 s each on 16 vCPUs (AMD EPYC, Intel Xeon).", "HSE06 band edges of a bulk crystal in our DFT code, 2 runs (8 to 14 atoms): 14 to 19 s each on 16 vCPUs (AMD EPYC).", "r²SCAN+rVV10 relaxation of a slab in our DFT code, 4 runs (105 to 217 atoms): 199 to 2,617 s each on 16 vCPUs (AMD EPYC, Intel Xeon).", "r²SCAN+rVV10 single point of a slab in our DFT code, 4 runs (105 to 217 atoms): 68 to 540 s each on 16 vCPUs (Intel Xeon).", "r²SCAN+rVV10 relaxation of a slab in our DFT code (217 atoms): 1,418 s on 60 vCPUs (Intel Xeon).", "r²SCAN+rVV10 single point of a slab in our DFT code (217 atoms): 942 s on 60 vCPUs (Intel Xeon).", "r²SCAN+rVV10 relaxation of a slab in our DFT code, with no result as it stopped with an error, 2 runs: 3,184 to 4,178 s each on 16 vCPUs (Intel Xeon).", "r²SCAN+rVV10 single point of a slab in our DFT code, with no result as it stopped with an error, 2 runs: 755 to 1,086 s each on 16 vCPUs (Intel Xeon)."]}